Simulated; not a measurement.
{"series": "Competing phases: rock-salt BaO with 2 M for Ba in 16 formula units, with its cations in a quasi-random order, stress-free", "what_changes": "M", "about": "These values are gathered from the members' own records, and the series may have further members that aren't given here. A pair of members is compared in the methods that have both. The methods disagree on it if two put it in opposite orders, each by more than any stated margin, and it's otherwise too close to tell if one is within that margin. Signs are counted likewise. A percentage is null where the mean size is within the margin. Agreement between methods doesn't show that they're right.", "quantities": [{"quantity": "its energy over the compounds into which it could split, in meV per formula unit", "methods_and_checks": ["DFT in VASP at 0 K, in small ordered cells, from structures that the learned potential PET-MAD proposed. Each functional has its own relaxations, but for HSE06, which is on the r²SCAN+rVV10 structures. For such cells it has no check against measurements. A doped cell is one arrangement in one shape of cell, either of which can decide the sign of a change."], "members": [{"member": "Ca", "r²SCAN+rVV10": 87.8, "PBEsol": 78.4, "LDA": 84.4, "HSE06": 83.7}, {"member": "Mg", "r²SCAN+rVV10": 205.2, "PBEsol": 174.4, "LDA": 187.1, "HSE06": 183.7}], "agreement": {"margin": 1.5, "all methods": {"on_each_member's_sign": {"agree": 2, "disagree": 0}, "on_each_pair's_order": {"agree": 1, "disagree": 0}}, "PBEsol against r²SCAN+rVV10": {"on_each_member's_sign": {"agree": 2, "disagree": 0}, "on_each_pair's_order": {"agree": 1, "disagree": 0}, "mean_difference": -20.1, "mean_absolute_difference_as_percent_of_the_mean_size": 13.7, "mean_absolute_difference_in_changes_between_members_as_percent_of_their_mean_size": 18.2}, "LDA against r²SCAN+rVV10": {"on_each_member's_sign": {"agree": 2, "disagree": 0}, "on_each_pair's_order": {"agree": 1, "disagree": 0}, "mean_difference": -10.7, "mean_absolute_difference_as_percent_of_the_mean_size": 7.3, "mean_absolute_difference_in_changes_between_members_as_percent_of_their_mean_size": 12.5}, "HSE06 against r²SCAN+rVV10": {"on_each_member's_sign": {"agree": 2, "disagree": 0}, "on_each_pair's_order": {"agree": 1, "disagree": 0}, "mean_difference": -12.8, "mean_absolute_difference_as_percent_of_the_mean_size": 8.7, "mean_absolute_difference_in_changes_between_members_as_percent_of_their_mean_size": 14.8}}}]}